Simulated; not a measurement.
{"formula": "CuAl5Se8", "space_group": "C2", "property": "lattice thermal conductivity", "of": {"temperature_K": 300}, "method": {"name": "the phonons' Boltzmann equation with three-phonon, four-phonon and isotope scattering, and wave-like tunnelling between branches, on forces from r²SCAN", "program": "The DFT code, phono3py 4.13 and FourPhonon 1.3, with our own scripts for the force constants", "known_error": "In our test of r²SCAN near 300 K on 44 crystals that are bonded in three dimensions, it lay typically 13% above single crystals' measured values and 50% above polycrystals', and one in ten was off by a factor of 2."}, "notes": ["The crystal is taken as perfectly ordered, and any mixing of its elements on one kind of site, as in a solid solution, would usually lower the conductivity, and greatly if their masses differ widely.", "The conductivity is a mean over directions, for the perfect lattice as it is at 0 K, whether or not that survives to this temperature.", "The force constants were fitted to the forces in 142 randomly displaced supercells, with Born charges found by perturbation theory with r²SCAN.", "The strongest bonds set the cubic forces' share, which says little of a loosely held atom.", "The carriers' medians are weighted by the heat that each mode carries, and that of the free path needn't be the product of the other two. These medians follow whichever modes still carry the heat, so more scattering can raise them.", "Branches are counted from the lowest at each wavevector.", "The phonons' mesh has 490 wavevectors, and a listed mode's share of the heat is that of all its equivalent wavevectors together. The modes nearest Γ also stand for the longer waves that the mesh misses, so their shares, and those of the lowest frequencies, depend on the mesh.", "Tunnelling between branches is in the conductivity, and is left out of the shares of the heat and of the medians.", "An element's sites are numbered in the order in which the structure lists them.", "Wavevectors q are in the reciprocal axes of the conventional cell.", "The remaining notes are on the crystal's structure and ground state.", "r²SCAN puts Cu's and Ag's filled d levels too high, so such a compound's gap is typically 0.6 to 1.1 eV too narrow, and can close."], "values": {"conductivity_W_per_m_K": 6.2, "conductivity_by_axis_W_per_m_K": {"a": 5.8, "b": 6.6, "c": 6.0}, "isotopically_pure_conductivity_W_per_m_K": 6.3, "conductivity_in_100_nm_grains_W_per_m_K": 2.9, "conductivity_by_axis_within_one_100_nm_grain_W_per_m_K": {"a": 2.8, "b": 3.1, "c": 2.8}, "frequency_below_which_heat_is_carried_in_100_nm_grains_cm-1": {"50%": 48, "90%": 113}, "percent_of_heat_by_the_lowest_three_branches_in_100_nm_grains": 72, "lattice_thermal_diffusivity_mm2_per_s": 3.9, "isochoric_heat_capacity_MJ_per_m3_K": 1.57, "heat_carriers": {"median_free_path_nm": 130, "median_speed_km_per_s": 2.5, "median_lifetime_ps": 47, "percent_of_heat_capacity_that_carries_half_the_heat": 0.65}, "frequency_below_which_heat_is_carried_cm-1": {"50%": 36, "90%": 73}, "percent_of_heat_by_frequency_cm-1": {"0 to 20": 15, "20 to 40": 41, "40 to 60": 30, "60 to 80": 5, "80 to 100": 3, "100 to 120": 2, "over 120": 4}, "percent_of_heat_by_branch": {"1": 36, "2": 29, "3": 21, "4": 3, "5": 1, "6": 1, "7 to 42": 10}, "modes_that_carry_the_most_heat": [{"branch": 3, "at": "q = (0, 1/5, 0)", "equivalent_wavevectors": 2, "frequency_cm-1": 25, "speed_km_per_s": 4.0, "lifetime_ps": 100, "percent_of_heat": 2.5}, {"branch": 1, "at": "q = (0, 0, 1/7)", "equivalent_wavevectors": 2, "frequency_cm-1": 13, "speed_km_per_s": 2.2, "lifetime_ps": 320, "percent_of_heat": 2.3}, {"branch": 3, "at": "q = (0, 0, 1/7)", "equivalent_wavevectors": 2, "frequency_cm-1": 27, "speed_km_per_s": 4.2, "lifetime_ps": 80, "percent_of_heat": 2.2}, {"branch": 3, "at": "q = (1/7, 0, 0)", "equivalent_wavevectors": 2, "frequency_cm-1": 27, "speed_km_per_s": 4.2, "lifetime_ps": 75, "percent_of_heat": 2.1}, {"branch": 3, "at": "q = (1/7, 1/5, 0)", "equivalent_wavevectors": 4, "frequency_cm-1": 41, "speed_km_per_s": 4.3, "lifetime_ps": 42, "percent_of_heat": 2.1}, {"branch": 2, "at": "q = (1/7, 1/5, 0)", "equivalent_wavevectors": 4, "frequency_cm-1": 21, "speed_km_per_s": 2.5, "lifetime_ps": 120, "percent_of_heat": 2.1}, {"branch": 3, "at": "q = (0, 1/5, 1/7)", "equivalent_wavevectors": 4, "frequency_cm-1": 41, "speed_km_per_s": 4.4, "lifetime_ps": 40, "percent_of_heat": 2.0}, {"branch": 2, "at": "q = (0, 1/5, 0)", "equivalent_wavevectors": 2, "frequency_cm-1": 19, "speed_km_per_s": 2.9, "lifetime_ps": 150, "percent_of_heat": 1.9}], "heat_capacity_weighted_anharmonic_linewidth_percent_of_frequency": 1.0, "cubic_forces_at_classical_thermal_displacements_percent_of_harmonic": 18, "four_phonon_percent_of_heat_carrying_phonons_scattering": 10, "tunnelling_percent_of_conductivity": 2}, "structure": {"cell": {"a": 7.825, "b": 10.919, "c": 7.829, "beta": 90.22}, "sites": [["Cu", "2a", 0, 0, 0], ["Al", "2a", 0, 0.5138, 0], ["Al", "2b", 0, 0.502, 0.5], ["Al", "2b", 0, 0.9884, 0.5], ["Al", "4c", 0.2379, 0.7514, 0.2439], ["Se", "4c", 0.0023, 0.3729, 0.2481], ["Se", "4c", 0.0131, 0.8698, 0.7503], ["Se", "4c", 0.2462, 0.1287, 0.4942], ["Se", "4c", 0.2479, 0.1322, 0.0074]], "relaxed_in": "r²SCAN", "starting_structure": "a guess, made by putting other elements into another crystal's structure, and relaxing or resizing it with learned potentials"}, "ground_state": {"method": "r²SCAN", "program": "dft", "energy_above_hull_meV_per_atom": 0, "magnetic_order": "none"}, "notes_on_the_results": {"notes": ["The conductivity would be 11% higher without four-phonon scattering, and unchanged in the relaxation-time approximation.", "Our own correction for the longest sound waves, which phono3py's mesh samples poorly, gives 16% of the conductivity.", "The grains' walls are taken to scatter every phonon. The conductivity in grains includes 0.12 W/(m K) of tunnelling, which was calculated again with the walls' scattering added to the modes' widths. The values by axis within one grain include tunnelling.", "By the fitted force constants, the lowest optical mode at Γ is 57 cm⁻¹, with 68% of its kinetic energy on Se (26% on Se1 and 21% on Se2), 16% on Cu and 15% on Al; and the lowest mode of the waves that double the cell, at q = (0, 0, 1/2), is 40 cm⁻¹, moving the atoms mostly along a, with 67% of its kinetic energy on Se (36% on Se4 and 15% on Se2), 21% on Cu and 12% on Al. A mode can be low because its atoms are heavy, so these shares needn't show which atom is held most loosely.", "A separate calculation of its harmonic spectrum, by frozen waves, found no imaginary mode at its own wavevectors."]}, "run_times": {"this_property": ["Drawing of randomly displaced supercells: 2 s on 4 vCPUs (AMD EPYC).", "r²SCAN single point, 146 runs: from 7 s (42 atoms, 2×2×2 k-mesh) to 2.5 min (70 atoms, 6 k-points) on 16 vCPUs, summing to 67 min.", "r²SCAN DFPT permittivity and Born charges with their ground state (14 atoms, 48 k-points, further k-points of its own for the field's response): 3.3 min on 16 vCPUs (Intel Xeon).", "phono3py and FourPhonon, phonon Boltzmann transport with three-phonon scattering and randomly sampled four-phonon processes, after a fit of force constants to given forces (14 atoms, 490 three-phonon q-points): 9.9 min on 16 vCPUs (AMD EPYC).", "Together these used 21 vCPU-hours."]}}